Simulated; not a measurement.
{"series": "Adsorption of compounds of Hf on bare rutile TiO₂(110)", "what_changes": "the ligands", "about": "These values are gathered from the members' own records, and the series may have further members that aren't given here. A pair of members is compared in the methods that have both. The methods disagree on it if two put it in opposite orders, each by more than any stated margin, and it's otherwise too close to tell if one is within that margin. Signs are counted likewise. A percentage is null where the mean size is within the margin. Agreement between methods doesn't show that they're right.", "quantities": [{"quantity": "adsorption energy, in eV", "methods_and_checks": ["Plane-wave PAW DFT, with one adsorbate in a periodic slab's cell. A learned potential proposed the poses, r²SCAN+rVV10 relaxed the best, and the other functionals took its lowest structure, which they relaxed again on metals and left as it was elsewhere, so another form may be lower in them. Each value is for the lowest structure found in which the adsorbate stays whole, counted from the clean slab and the free adsorbate, and is negative for binding. A member that reacted in every start, or in effect in its lowest structure, is missing. Reactions weren't searched for and no barrier was calculated, so a member with no remark on a lower product may be only metastable too. Members can also differ in their cell, as each one's coverage shows, and unlike surfaces in their slab's thickness and in how fully they're ended."], "members": [{"member": "HfCl4", "note": "0.9 per nm²; Hf bonded to the surface's O at 2.07 Å; the search also met a lower product of a reaction, at -3.15 eV in r²SCAN+rVV10; its class is unchecked against measurements", "r²SCAN+rVV10": -2.22, "rev-vdW-DF2": -1.8, "RPBE-D3": -1.48, "HSE06-D3": -2.52, "ωB97M-V": -2.36}, {"member": "Hf(NMe2)4", "note": "0.9 per nm²; Hf bonded to the surface's O at 2.17 Å, with 2 Hf–N bonds much stretched; the search also met a lower product of a reaction, at -4.21 eV in r²SCAN+rVV10; its class is unchecked against measurements; its own record has a doubt", "r²SCAN+rVV10": -2.68, "rev-vdW-DF2": -2.1, "RPBE-D3": -2.07, "HSE06-D3": -2.81}, {"member": "HfCp(NMe2)3", "note": "0.9 per nm²; N bonded to the surface's Ti at 2.20 Å; the search also met a lower product of a reaction, at -2.85 eV in r²SCAN+rVV10; its class is unchecked against measurements", "r²SCAN+rVV10": -1.34, "rev-vdW-DF2": -0.98, "RPBE-D3": -1.23, "HSE06-D3": -1.57, "ωB97M-V": -1.5}], "agreement": {"margin": 0.05, "all methods": {"on_each_member's_sign": {"agree": 3, "disagree": 0}, "on_each_pair's_order": {"agree": 3, "disagree": 0}}, "rev-vdW-DF2 against r²SCAN+rVV10": {"on_each_member's_sign": {"agree": 3, "disagree": 0}, "on_each_pair's_order": {"agree": 3, "disagree": 0}, "mean_difference": 0.453, "mean_absolute_difference_as_percent_of_the_mean_size": 21.8, "mean_absolute_difference_in_changes_between_members_as_percent_of_their_mean_size": 16.4}, "RPBE-D3 against r²SCAN+rVV10": {"on_each_member's_sign": {"agree": 3, "disagree": 0}, "on_each_pair's_order": {"agree": 3, "disagree": 0}, "mean_difference": 0.487, "mean_absolute_difference_as_percent_of_the_mean_size": 23.4, "mean_absolute_difference_in_changes_between_members_as_percent_of_their_mean_size": 47.0}, "HSE06-D3 against r²SCAN+rVV10": {"on_each_member's_sign": {"agree": 3, "disagree": 0}, "on_each_pair's_order": {"agree": 3, "disagree": 0}, "mean_difference": -0.22, "mean_absolute_difference_as_percent_of_the_mean_size": 10.6, "mean_absolute_difference_in_changes_between_members_as_percent_of_their_mean_size": 12.7}, "ωB97M-V against r²SCAN+rVV10": {"on_each_member's_sign": {"agree": 2, "disagree": 0}, "on_each_pair's_order": {"agree": 1, "disagree": 0}, "mean_difference": -0.15, "mean_absolute_difference_as_percent_of_the_mean_size": 8.4, "mean_absolute_difference_in_changes_between_members_as_percent_of_their_mean_size": 2.3}}}]}